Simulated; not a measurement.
{"property": "segregation of a dopant, solute or vacancy to a planar fault", "host": "SiC", "host_structure": "4H", "fault": "stacking fault (4,1) on (0 0 0 1)", "guest": "Sc on a site of Si, at a charge of −1", "series": ["Guests on sites of Si at the stacking fault (4,1) on (0 0 0 1) in 4H-SiC"], "definition": "A segregation energy is that of the cell with the guest at a site, less that with it at the reference, 9.8 Å from the fault's middle. A negative one means that the fault binds the guest. The fault's numbers are Zhdanov's, counted towards the Si face. The cell has a uniform background of opposite charge, and no free carriers. The record is for this charge alone, which needn't be the stable one. The fault is polar: in r²SCAN an electron's potential energy steps by −0.068 eV across it, as the height rises towards the cation face. So a negative guest lies 0.068 eV higher anywhere below the fault, until free carriers screen the step. Its energies are shifted to count from the crystal on the other side, with the repeated cell's own field taken out. Every method takes r²SCAN's step, so they agree more than they otherwise would. The perfect crystal has two unlike sites, and the reference is the lower, which is cubic. Far from the fault the hexagonal one lies 0.257 eV higher in r²SCAN, and that much of such a site's energy isn't the fault's doing.", "method": "r²SCAN in VASP 6.6.1, with plane waves and PAW, in a fixed periodic cell of 216 sites, in which the faults lie 23 Å apart and the guest 10.7 Å from its images. The learned potential PET-MAD, which knows no charge, relaxed 24 starts, with the guest or its neighbours pushed off each site. r²SCAN relaxed every atom, from each ideal site, shaken and without symmetry. It took the PAW files C, Si and Sc_sv, and our own optimiser moved the atoms. Any Bader charges are critic2's, on VASP's grid, and any moments are within the PAW spheres. The plane waves had a cutoff of 500 eV, with Gaussian smearing of 0.01 eV, and energies are taken to zero width. The k-mesh was 2×2×1, shifted off Γ. Each final structure was run with and without spin, unless it had closed shells and a gap of over 0.4 eV, and the lower state kept. HSE06 and PBEsol repeated the main sites as single points on r²SCAN's structures, at 500 and 500 eV. The structures were scaled by 1.001 for PBEsol, which brings the pure host to that functional's own volume. HSE06 began from r²SCAN's spin, at the one k-point (¼, ¼, ¼) and with a coarser grid for the orbitals, and its energies add r²SCAN's change from those to its own mesh and grid. There is no spin–orbit coupling, and no vibration or temperature. Neighbours are listed out to 2.30 Å, or to 1.22 times the nearest one's distance if that is more. The clean fault's and the perfect crystal's values are from smaller cells, with their own meshes and cutoffs. VASP's warning BRMIX is harmless where it comes from starting a charged cell with neutral atoms' densities.", "known_errors": "No segregation energy has been checked against a measurement. Wider or longer cells moved ten guests' energies by 0.003 eV (3%) on average, and at most by 0.019. A search with about three times the starts, and harder shakes, changed one of 32 cases drawn at random by over 0.01 eV: an interstitial H, by 0.08. None of those guests had a lone pair. Any checks and tests that are quoted were made in another program, our DFT code, on like cells. On 33 cases in semiconductors, the two programs' segregation energies differed on average by 0.005 eV (2%) in r²SCAN and 0.004 (2%) in HSE06, and at most by 0.04 of 1.5 eV.", "segregation_energy_on_the_site_nearest_the_fault's_middle_eV": {"r2SCAN": 0.218, "HSE06": 0.213, "PBEsol": 0.184}, "agreement": "The methods agree on the sign. They span 0.034, or 17% of their mean size.", "lowest_site_near_the_fault": {"height_ang": -4.72, "segregation_energy_eV": {"r2SCAN": 0.089, "HSE06": 0.091, "PBEsol": 0.09}}, "sites": [{"height_ang": 0.31, "segregation_energy_eV": {"r2SCAN": 0.218, "HSE06": 0.213, "PBEsol": 0.184}, "r2SCAN": {"without_the_guest": {"stacking": "cubic", "neighbours_ang": "3 C at 1.883, 1 C at 1.888"}, "neighbours_ang": "3 C at 2.101, 1 C at 2.113", "move_off_the_site_ang": 0.01, "bader_charge_e": 1.7, "gap_on_a_mesh_that_misses_the_band_edges_eV": 2.43}}, {"height_ang": -2.21, "segregation_energy_eV": {"r2SCAN": 0.302, "HSE06": 0.302, "PBEsol": 0.266}, "r2SCAN": {"without_the_guest": {"stacking": "cubic", "neighbours_ang": "3 C at 1.883, 1 C at 1.888"}, "neighbours_ang": "3 C at 2.101, 1 C at 2.112", "move_off_the_site_ang": 0.01, "bader_charge_e": 1.7, "gap_on_a_mesh_that_misses_the_band_edges_eV": 2.34}}, {"height_ang": 2.82, "segregation_energy_eV": {"r2SCAN": 0.157}, "r2SCAN": {"without_the_guest": {"stacking": "hexagonal", "neighbours_ang": "3 C at 1.885, 1 C at 1.893"}, "neighbours_ang": "3 C at 2.104, 1 C at 2.110", "move_off_the_site_ang": 0.01, "bader_charge_e": 1.7, "gap_on_a_mesh_that_misses_the_band_edges_eV": 2.4}}, {"height_ang": -4.72, "segregation_energy_eV": {"r2SCAN": 0.089, "HSE06": 0.091, "PBEsol": 0.09}, "r2SCAN": {"without_the_guest": {"stacking": "cubic", "neighbours_ang": "3 C at 1.882, 1 C at 1.888"}, "neighbours_ang": "3 C at 2.106, 1 C at 2.140", "move_off_the_site_ang": 0.08, "bader_charge_e": 1.7, "gap_on_a_mesh_that_misses_the_band_edges_eV": 2.24}}, {"height_ang": -9.76, "role": "the reference", "stands_at_eV": 0.068, "r2SCAN": {"without_the_guest": {"stacking": "cubic", "neighbours_ang": "3 C at 1.882, 1 C at 1.887"}, "neighbours_ang": "3 C at 2.106, 1 C at 2.141", "move_off_the_site_ang": 0.07, "bader_charge_e": 1.7, "gap_on_a_mesh_that_misses_the_band_edges_eV": 2.14}}, {"height_ang": 10.38, "segregation_energy_eV": {"r2SCAN": 0.257}, "r2SCAN": {"without_the_guest": {"stacking": "hexagonal", "neighbours_ang": "3 C at 1.885, 1 C at 1.893"}, "neighbours_ang": "3 C at 2.103, 1 C at 2.109", "move_off_the_site_ang": 0.0, "bader_charge_e": 1.7, "gap_on_a_mesh_that_misses_the_band_edges_eV": 2.15}}], "clean_fault_r2SCAN": {"energy_mJ_per_m2": 15.2, "expansion_along_the_normal_ang": -0.001, "volume_for_each_site_ang3": 10.31}, "perfect_crystal_r2SCAN": {"space_group": "P6_3mc (186)", "unstrained_cell_to_which_the_indices_refer": {"a_ang": 3.076, "b_ang": 3.076, "c_ang": 10.071, "alpha": 90.0, "beta": 90.0, "gamma": 120.0}, "bulk_modulus_at_fixed_shape_and_sites_GPa": 228, "unstrained_gap_on_its_own_denser_mesh_eV": 2.61}, "structures_r2SCAN": {"about": "The atoms are those nearest the guest, in Å from it, with z along the fault's normal.", "cell_ang": [[9.228, -5.328, 0.0], [0.0, 10.655, 0.0], [0.0, 0.0, 22.658]], "at_a_height_of_0.31_ang": ["Sc 0.000 0.000 0.000", "C -1.712 -0.988 -0.713", "C 0.000 1.977 -0.713", "C 1.712 -0.988 -0.713", "C 0.000 0.000 2.113", "Si -1.567 -2.675 -0.026", "Si 1.533 2.695 -0.026", "Si 3.100 -0.020 -0.026", "Si 1.568 -2.675 -0.026", "Si -3.100 -0.020 -0.026", "Si -1.533 2.695 -0.026", "Si 1.539 0.889 2.545", "Si 0.000 -1.777 2.545", "Si -1.539 0.889 2.545", "Si -1.566 -0.904 -2.536", "Si 0.000 1.809 -2.536", "Si 1.566 -0.904 -2.536"], "at_the_reference": ["Sc 0.000 0.000 0.000", "C -1.739 1.004 -0.634", "C 0.000 -2.008 -0.634", "C 1.739 1.005 -0.634", "C 0.000 0.000 2.141", "C 0.000 0.000 -3.036", "Si -1.579 0.912 -2.451", "Si 0.000 -1.823 -2.451", "Si 1.579 0.912 -2.451", "Si 3.107 0.020 0.059", "Si -1.537 -2.700 0.059", "Si 1.537 -2.700 0.059", "Si -3.107 0.019 0.059", "Si 1.570 2.681 0.059", "Si -1.570 2.681 0.059", "Si -1.534 -0.886 2.610", "Si 0.000 1.772 2.610", "Si 1.535 -0.886 2.610"]}, "run_times": ["r²SCAN relaxation of the perfect crystal, in VASP (8 atoms): 614 s on 16 vCPUs (AMD EPYC).", "r²SCAN relaxation of a fault, with single points of it and of the perfect crystal, in VASP, 2 runs (18 to 42 atoms): 239 to 619 s each on 32 vCPUs (AMD EPYC, Intel Xeon).", "a search of a guest's sites and forms on the learned potential PET-MAD (216 atoms): 170 s on 16 vCPUs (AMD EPYC).", "r²SCAN runs of the wide cell without a guest, in VASP, 2 runs (216 atoms): 460 to 3,154 s each on 32 vCPUs (AMD EPYC).", "r²SCAN relaxation and single point of a guest at one site, in VASP, 6 runs (216 atoms): 2,141 to 4,578 s each on 32 vCPUs (AMD EPYC, Intel Xeon).", "HSE06 single points on r²SCAN's structures, in VASP, 4 runs (216 atoms): 1,214 to 1,334 s each on 32 vCPUs (AMD EPYC).", "PBEsol search for the perfect crystal's volume, in VASP (8 atoms): 41 s on 16 vCPUs (AMD EPYC).", "PBEsol single points on r²SCAN's structures, in VASP, 4 runs (216 atoms): 203 to 368 s each on 32 vCPUs (AMD EPYC, Intel Xeon)."]}